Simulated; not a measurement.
{"property": "segregation of a dopant, solute or vacancy to a planar fault", "host": "RuAl", "host_structure": "B2", "fault": "antiphase boundary on (1 1 0), with a shift of 1/2[1 -1 1]", "guest": "Co on a site of Al", "series": ["Guests on sites of Al at the antiphase boundary on (1 1 0), with a shift of 1/2[1 -1 1] in B2 RuAl"], "definition": "A segregation energy is that of the cell with the guest at a site, less that with it at the reference, 11.6 Å from the fault's middle. A negative one means that the fault binds the guest. As the clean fault relaxed, its two sides moved 0.6 Å sideways from the ideal structure's.", "method": "r²SCAN, with plane waves and PAW, in a fixed periodic cell of 132 sites, in which the faults lie 23 Å apart and the guest 8.4 Å from its images. The learned potential PET-MAD, which knows no charge, relaxed 15 starts, with the guest or its neighbours pushed off each site. r²SCAN relaxed every atom, from each ideal site, keeping each start's symmetry. The plane waves faded out smoothly about a cutoff of 510 eV, with Gaussian smearing of 0.2 eV, and energies are taken to zero width. It was relaxed on 3×3×1 k-points, and its energy is on 9×8×2. The DFT code's search for lower electronic states ran on each final structure, on the coarser mesh, and included magnetic ones. PBEsol and RPBE repeated the main sites as single points on r²SCAN's structures, at 390 and 390 eV. The structures were scaled by 0.998 for PBEsol and 1.013 for RPBE, which brings the pure host to that functional's own volume. There is no spin–orbit coupling, and no vibration or temperature. Neighbours are listed out to 3.15 Å, or to 1.22 times the nearest one's distance if that is more.", "known_errors": "These segregation energies haven't been checked against measurements. Wider or longer cells, or denser k-meshes, moved the energies of ten substitutional solutes in nonmagnetic elemental metals by 0.005 eV (5%) on average, and at most by 0.02. Larger cells weren't tried in compounds. A search with three times the starts and no symmetry changed one of 13 cases drawn at random, none of them an interstitial, by over 0.01 eV. That was Ni in TiN, by 0.06, which can leave its site in several directions. A metal's expansion is an estimate, corrected by the finer mesh's stress and a guessed stiffness, and can differ by 0.05 Å from its relaxed structure's.", "doubts": ["Some of these results are doubtful; see the notes after them."], "segregation_energy_on_the_site_nearest_the_fault's_middle_eV": {"r2SCAN": -0.109, "PBEsol": -0.263, "RPBE": -0.243}, "agreement": "The methods agree on the sign. They span 0.154, or 75% of their mean size.", "sites": [{"height_ang": -1.13, "segregation_energy_eV": {"r2SCAN": -0.109, "PBEsol": -0.263, "RPBE": -0.243}, "r2SCAN": {"without_the_guest": {"neighbours_ang": "2 Ru at 2.525, 2 Ru at 2.578, 2 Ru at 2.598, 1 Ru at 2.761, 2 Al at 2.876, 1 Al at 2.922, 1 Al at 2.974, 2 Al at 2.983"}, "neighbours_ang": "2 Ru at 2.545, 2 Ru at 2.555, 2 Ru at 2.575, 1 Ru at 2.719, 1 Al at 2.736, 1 Al at 2.744, 2 Al at 2.994, 1 Al at 3.006, 1 Al at 3.092", "move_off_the_site_ang": 0.12, "moment_muB": 2.08, "segregation_on_the_coarser_mesh_eV": -0.103}}, {"height_ang": -3.19, "segregation_energy_eV": {"r2SCAN": 0.106, "PBEsol": 0.101, "RPBE": 0.084}, "r2SCAN": {"without_the_guest": {"neighbours_ang": "2 Ru at 2.574, 4 Ru at 2.583, 2 Ru at 2.670, 1 Al at 2.922, 1 Al at 2.965, 2 Al at 2.976, 2 Al at 2.983"}, "neighbours_ang": "2 Ru at 2.542, 4 Ru at 2.561, 1 Ru at 2.650, 1 Ru at 2.655, 1 Al at 2.929, 1 Al at 2.976, 1 Al at 2.990, 3 Al at 2.999", "move_off_the_site_ang": 0.0, "moment_muB": 2.17, "segregation_on_the_coarser_mesh_eV": 0.118}}, {"height_ang": -5.28, "segregation_energy_eV": {"r2SCAN": 0.05}, "r2SCAN": {"without_the_guest": {"neighbours_ang": "4 Ru at 2.583, 4 Ru at 2.588, 1 Al at 2.965, 2 Al at 2.979, 3 Al at 2.984"}, "neighbours_ang": "2 Ru at 2.546, 4 Ru at 2.552, 2 Ru at 2.578, 3 Al at 2.991, 3 Al at 3.000", "move_off_the_site_ang": 0.02, "moment_muB": 2.14, "segregation_on_the_coarser_mesh_eV": 0.028}}, {"height_ang": -9.5, "segregation_energy_eV": {"r2SCAN": -0.012}, "r2SCAN": {"without_the_guest": {"neighbours_ang": "8 Ru at 2.583, 4 Al at 2.983, 2 Al at 2.987"}, "neighbours_ang": "6 Ru at 2.553, 2 Ru at 2.556, 6 Al at 3.000", "move_off_the_site_ang": 0.0, "moment_muB": 2.12, "segregation_on_the_coarser_mesh_eV": -0.029}}, {"height_ang": -11.61, "role": "the reference", "stands_at_eV": 0.0, "r2SCAN": {"without_the_guest": {"neighbours_ang": "8 Ru at 2.584, 6 Al at 2.982"}, "neighbours_ang": "8 Ru at 2.554, 6 Al at 2.999", "move_off_the_site_ang": 0.0, "moment_muB": 2.12}}], "relaxation_volume_at_the_reference_from_the_cell's_pressure_r2SCAN_ang3": -1.1, "clean_fault_r2SCAN": {"energy_mJ_per_m2": 610, "expansion_along_the_normal_ang": 0.17, "volume_for_each_site_ang3": 13.37}, "perfect_crystal_r2SCAN": {"space_group": "Pm-3m (221)", "unstrained_cell_to_which_the_indices_refer": {"a_ang": 2.983, "b_ang": 2.983, "c_ang": 2.983, "alpha": 90.0, "beta": 90.0, "gamma": 90.0}, "bulk_modulus_at_fixed_shape_and_sites_GPa": 220}, "structures_r2SCAN": {"about": "The atoms are those nearest the guest, in Å from it, with z along the fault's normal.", "cell_ang": [[0.0, 8.438, 0.0], [-8.95, 0.0, 0.0], [-1.492, 0.559, 23.374]], "at_a_height_of_-1.13_ang": ["Co 0.000 0.000 0.000", "Ru -1.491 2.062 0.009", "Ru 1.494 2.061 0.009", "Ru 1.458 -0.060 -2.097", "Ru -1.459 -0.060 -2.098", "Ru 1.466 -2.114 0.036", "Ru -1.469 -2.116 0.034", "Ru -0.005 -1.659 2.154", "Al 1.470 0.434 2.266", "Al -1.482 0.436 2.267", "Al -2.991 -0.026 -0.102", "Al 2.994 -0.028 -0.103", "Al -0.001 2.059 -2.190", "Al 0.000 -2.188 -2.185", "Ru -0.004 2.562 2.112", "Ru 2.976 -1.649 2.133", "Ru -2.987 -1.650 2.133", "Al 0.001 4.200 -0.108", "Al 2.991 2.044 -2.190", "Al -2.991 2.043 -2.190", "Al 0.001 -0.060 -4.260", "Al 2.985 -2.167 -2.181", "Al -2.985 -2.166 -2.182", "Ru -0.005 0.475 4.320", "Ru 2.965 2.569 2.118", "Ru -2.977 2.569 2.119", "Al 1.476 -3.766 2.291", "Al -1.488 -3.767 2.290"], "at_the_reference": ["Co 0.000 0.000 0.000", "Ru -1.476 -0.002 2.083", "Ru 1.476 0.002 -2.083", "Ru 1.478 -2.083 0.000", "Ru 1.478 2.083 0.002", "Ru -1.478 -2.083 -0.002", "Ru -1.478 2.083 0.000", "Ru 1.481 -0.003 2.083", "Ru -1.481 0.003 -2.083", "Al -0.001 -2.121 -2.117", "Al 0.001 2.121 2.117", "Al 0.001 -2.125 2.116", "Al -0.001 2.125 -2.116", "Al 3.001 0.000 0.000", "Al -3.001 0.000 0.000", "Al 2.983 -2.107 -2.104", "Al -2.983 2.107 2.104", "Al 2.981 2.110 -2.103", "Al -2.981 -2.110 2.103", "Al 0.002 0.000 4.217", "Al -0.002 0.000 -4.217", "Al 2.985 -2.110 2.104", "Al 2.985 2.106 2.105", "Al -2.985 -2.106 -2.105", "Al -2.985 2.110 -2.104", "Al 0.000 4.219 0.000"]}, "notes_on_the_results": {"doubts": ["In PBEsol the largest moments at the main sites are 1.29, 1.29 and 1.33 μB, unlike r²SCAN's, so its energies are of another magnetic state.", "r²SCAN gave the host's atoms moments of up to 0.23 μB, though it isn't a magnet. It tends to overstate metals' magnetism."]}, "run_times": ["r²SCAN relaxation of the perfect crystal, in the DFT code (2 atoms): 15 s on 8 vCPUs (AMD EPYC).", "a search of a boundary's structures on the learned potential PET-MAD (22 atoms): 35 s on 16 vCPUs (Intel Xeon).", "r²SCAN relaxation of a fault, with single points of it and of the perfect crystal, in the DFT code (22 atoms): 581 s on 16 vCPUs (AMD EPYC).", "a search of a guest's sites and forms on the learned potential PET-MAD (132 atoms): 38 s on 16 vCPUs (AMD EPYC).", "r²SCAN runs of the wide cell without a guest, in the DFT code, 2 runs (132 atoms): 396 to 456 s each on 16 vCPUs (AMD EPYC).", "r²SCAN relaxation and single point of a guest at one site, in the DFT code, 4 runs (132 atoms): 67 to 81 s each on one H200.", "r²SCAN relaxation and single point of a guest at one site, in the DFT code (132 atoms): 933 s on 32 vCPUs (AMD EPYC).", "PBEsol search for the perfect crystal's volume, in the DFT code (2 atoms): 6 s on 8 vCPUs (AMD EPYC).", "PBEsol single points on r²SCAN's structures, in the DFT code (132 atoms): 762 s on 16 vCPUs (AMD EPYC).", "PBEsol single points on r²SCAN's structures, in the DFT code, 2 runs (132 atoms): 667 to 673 s each on 32 vCPUs (AMD EPYC).", "RPBE search for the perfect crystal's volume, in the DFT code (2 atoms): 9 s on 8 vCPUs (AMD EPYC).", "RPBE single points on r²SCAN's structures, in the DFT code (132 atoms): 1,018 s on 16 vCPUs (AMD EPYC).", "RPBE single points on r²SCAN's structures, in the DFT code, 2 runs (132 atoms): 663 to 726 s each on 32 vCPUs (AMD EPYC)."]}